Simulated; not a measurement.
{"formula": "FrTiSe2", "space_group": "C2/c", "property": "magnetic ground state among collinear orders", "method": {"name": "r²SCAN+rVV10", "program": "dft", "known_error": "On insulators without a U in our tests, it told rightly whether a magnet has a net moment or is an antiferromagnet in 124 of 135, missed measured ordered moments by 0.4 μB on average, and gave an order to 9 of 22 that really have none."}, "notes": ["The moments are spins alone, and a site's is that within a sphere whose radius is about 0.4 of its atom's shortest bond.", "The values with spin–orbit coupling rest on a further run, with no atom moved and the spins started along c. All the others leave it out.", "Nearly all the compounds of Fr from which the hull is built are copies of like elements' compounds, so a missing competing phase is likelier than usual.", "Without a U, the gap in r²SCAN+rVV10 of a compound with moments on an open d shell can be several times too narrow."], "caution": "Some of these results are doubtful; see the notes after them.", "structure": {"cell": {"a": 7.786, "b": 12.942, "c": 6.129, "beta": 112.69}, "sites": [["Fr", "4e", 0, 0.1489, 0.25], ["Ti", "4e", 0, 0.5028, 0.25], ["Se", "8f", 0.1916, 0.3965, 0.0994]], "relaxed_in": "r²SCAN+rVV10", "starting_structure": "a guess, made by putting other elements into another crystal's structure, with its cell estimated from like compounds, by learned potentials and a fit to DFT's volumes"}, "values": {"magnetic_order": "antiferromagnetic", "kind_of_order_is_decided_in_this_method": false, "net_moment_μB_per_formula_unit": 0.0, "site_moments_μB": {"Ti": [0.79, -0.79], "Se": [0.04, -0.04]}, "with_spin_orbit": {"sizes_of_spin_moments_μB": {"Ti": 0.79}}, "without_it_on_the_same_k_points": {"sizes_of_spin_moments_μB": {"Ti": 0.79}}, "list_of_orders": [{"order": "the ground state's order (spins opposed in none of the Ti–Ti pairs at 3.07 Å, all at 7.18 Å and half at 7.50 Å)", "energy_meV_per_magnetic_atom": -0.5}, {"order": "parallel spins", "energy_meV_per_magnetic_atom": 0}, {"order": "spins opposed in none of the Ti–Ti pairs at 3.07 Å, none at 7.18 Å and all at 7.50 Å", "energy_meV_per_magnetic_atom": 0.3}, {"order": "spins opposed in half of the Ti–Ti pairs at 3.07 Å, half at 7.18 Å and half at 7.50 Å (0.5 μB on Ti)", "energy_meV_per_magnetic_atom": 171}, {"order": "spins opposed in all of the Ti–Ti pairs at 3.07 Å, all at 7.18 Å and all at 7.50 Å (0.2 μB on Ti)", "energy_meV_per_magnetic_atom": 251}]}, "ground_state": {"method": "r²SCAN+rVV10", "program": "dft", "energy_above_hull_meV_per_atom": 0}, "notes_on_the_results": {"notes": ["By their coarse meshes of k-points, the list's energies can be several meV off.", "The magnetic order is undecided, since the lowest states are too close to rank with confidence. One of them has a net moment of 1.0 μB per formula unit, and the values are for another. Spins are parallel out to 6.13 Å, and opposed in all of the Ti–Ti pairs at 7.18 Å and in half at 7.50 Å. The spins form alternating (110) layers, 6.3 Å apart.", "This is the lowest state found from ten collinear starts. The list's distances and energies, per Ti, are from rougher runs with fewer k-points, on the structure relaxed from parallel spins. With the full k-points, and relaxed only where that promised a gain, this state lies 0.5 meV per Ti below parallel spins. Relaxing this order promised next to no gain, so its structure is the one to which the parallel start relaxed. The list leaves out further states, from +171 up. In the list, the states at +171 and +251 are metals."]}}